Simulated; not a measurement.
{"formula": "CsBiP2S6", "space_group": "P2_1", "property": "band gap", "method": {"name": "HSE06, without phonons or spin–orbit coupling, but for the values that name the coupling", "program": "dft", "known_error": "In our tests on 56 compounds of Tl, Pb or Bi, HSE06 without spin–orbit coupling missed the measured gap by 0.5 eV on average, and was usually too wide."}, "notes": ["HSE06's band edges were sought on its k-mesh, at points where the ground state's bands lie at or near their edges, and where its own levels pointed to a narrower gap. So a place that symmetry doesn't fix is usually taken from those bands, and is only rough.", "The change that spin–orbit coupling makes to the gap is from HSE06 made self-consistent with it.", "In our tests on 16 gaps under 4 eV, HSE06 with the coupling was 0.2 eV narrower than measured on average, and it can be 1 eV narrower in an ionic crystal.", "Coordinates of k are in the reciprocal axes of the conventional cell."], "values": {"band_gap_eV": 3.24, "gap_type": "indirect, but nearly direct", "valence_top_at": "zone-boundary point k = (0.5, 0, 0)", "conduction_bottom_at": "near k = (0.32, 0, 0.4)", "least_direct_gap_eV": 3.27, "least_direct_gap_at": "zone-boundary point k = (0.5, 0, 0)", "band_gap_with_spin_orbit_eV": 2.45, "gap_type_with_spin_orbit": "indirect", "least_direct_gap_with_spin_orbit_eV": 2.51}, "structure": {"cell": {"a": 6.805, "b": 7.374, "c": 10.517, "beta": 94.54}, "sites": [["Cs", "2a", 0.2311, 0, 0.0069], ["Bi", "2a", 0.2801, 0.7768, 0.4846], ["P", "2a", 0.1791, 0.3084, 0.336], ["P", "2a", 0.2709, 0.544, 0.219], ["S", "2a", 0.0622, 0.7315, 0.2519], ["S", "2a", 0.0814, 0.7165, 0.7379], ["S", "2a", 0.1569, 0.4239, 0.5133], ["S", "2a", 0.2816, 0.4758, 0.0384], ["S", "2a", 0.404, 0.1234, 0.3377], ["S", "2a", 0.472, 0.1275, 0.6823]], "relaxed_in": "r²SCAN+rVV10", "starting_structure": "a guess, made by putting other elements into another crystal's structure, and relaxing or resizing it with learned potentials"}, "ground_state": {"method": "r²SCAN+rVV10", "program": "dft", "energy_above_hull_meV_per_atom": 0, "band_gap_eV": 2.67, "band_gap_with_spin_orbit_eV": 1.94, "magnetic_order": "none"}, "notes_on_the_results": {"notes": ["At their nearest, the two edges' k-points lie 0.28 Å⁻¹ apart."]}, "run_times": {"this_property": ["HSE06 single point with band energies (20 atoms, 24 k-points, bands at 5 k-points): 34 s on 32 vCPUs (Intel Xeon).", "HSE06 single point with band energies (20 atoms, 8 k-points, bands at 3 k-points): 27 s on 16 vCPUs (Intel Xeon).", "HSE06+SOC single point with band energies (20 atoms, 8 k-points, bands at 3 k-points): 2.4 min on 32 vCPUs (Intel Xeon).", "Together these used 1.7 vCPU-hours."]}}